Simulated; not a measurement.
{"material": "P4/nmm BiOF(001) on P2₁ HfZrO₄(001) [ferroelectric hafnia (100)]", "family": "junctions of semiconductors and insulators", "design": {"substrate": "HfZrO4 P2_1", "film": "BiOF", "fit": 1}, "method": "One abrupt interface between two stoichiometric slabs in vacuum, at 0 K, with the film strained to the substrate. Indices are on the axes of each space group's standard setting. Each crystal was relaxed beforehand in r²SCAN+rVV10 in VASP. The learned potential PET-MAD ranked its faces and endings, and with D3 chose the arrangement, and but for magnetic metals and some other magnets set the film's thinning and inner displacements and each slab's far face, which DFT holds as they are. r²SCAN+rVV10 in our DFT code (PAW, 480 eV, dipole correction) relaxed up to 6 Å on each side of the interface, and the same atoms of each slab alone, for up to three pairs of endings. The values are those of the pair with the highest work of separation less the cost of its two cuts, which is the potential's less what the bare slabs gain in DFT. Band edges are those of the unstrained bulk crystals in HSE06, plus any spin–orbit shift, lined up by the atoms' potentials in each slab's middle, and followed to the interface along any field there. The spin–orbit shifts of BiOF are HSE06's own, on that build. They're how far the whole zone's edges move, against the mean potential, when the coupling is turned on. The spin–orbit shifts of HfZrO₄ are from r²SCAN in VASP.", "check_against_measurements": {"summary": "The valence offsets were compared with published measurements on 103 pairs, whatever face was measured, and the conduction offsets on 40, many of them derived from measured gaps. They were 0.91 and 0.93 eV off (root mean square). Half of the valence offsets were within 0.38 eV, but 19 missed by over 1 eV, and the worst by 3.9 eV. Sorted afterwards, those with a face that is said to be made neutral by a partly filled plane, or with a warning of a field, did no better than predicting no change, and those with a gap of over 6 eV were about 1.2 eV off. The work and the dipole are unchecked. About a fifth of the library was added after this comparison: most of its magnets, ordered alloys and semimetals, every crystal of over 24 atoms, and those with Pr, Nd or a noble gas.", "properties": {"valence offset": {"bar": "missed, with a mean error in a change of 0.92 eV, against a bar of 0.35 and 1.76 for predicting no change", "least_change_taken_as_resolved": "0.95 eV"}, "conduction offset": {"bar": "missed, with a mean error in a change of 0.70 eV, against a bar of 0.35 and 1.42 for predicting no change", "least_change_taken_as_resolved": "0.95 eV"}}}, "warnings": ["Under this face, HfZrO₄'s ordered cell has planes with unlike shares of Hf and Zr, where a random alloy's are alike. So its bare levels and the values belong to this ordering and ending, and needn't be the alloy's.", "HfZrO₄ is a small ordered cell, which stands for a crystal whose mixed atoms are usually disordered. Its gap and band edges may differ from a random one's by a few tenths of an eV.", "Nothing tests how far the two crystals would react in time, or whether this interface could be grown. Other faces, endings or oxygen contents can give very different values."], "caution": "Some of these results are doubtful; see the notes after them.", "substrate": {"formula": "HfZrO4", "space_group": "P2_1", "lattice_lengths_A": [5.039, 5.06, 5.247], "face": "(001)", "cells_in_the_ending": 1, "outer_planes_before_relaxing": "O, O at 0.5 Å, Hf at 1.0 Å, Hf at 1.4 Å (the cut goes through a plane of O₂, and leaves it partly filled, with O)", "on_the_relaxed_bare_face": "each element's outermost atom lies at a depth of 0.0 Å for O, 0.9 Å for Hf and 3.5 Å for Zr", "hse06_gap_eV": 5.7, "r2scan_rvv10_gap_without_spin_orbit_coupling_eV": 4.6, "spin_orbit_coupling_included": true, "bare_ionisation_energy_eV": 8.74, "bare_electron_affinity_eV": 3.04}, "film": {"formula": "BiOF", "space_group": "P4/nmm", "lattice_lengths_A": [3.729, 3.729, 6.179], "face": "(001)", "cells_in_the_ending": 1, "outer_planes_before_relaxing": "F, Bi at 0.8 Å, O₂ at 2.1 Å", "on_the_relaxed_bare_face": "each element's outermost atom lies at a depth of 0.0 Å for F, 0.8 Å for Bi and 2.2 Å for O", "note": "The lattice lengths are the unstrained crystal's, and the bare levels the strained film's.", "hse06_gap_eV": 4.09, "r2scan_rvv10_gap_without_spin_orbit_coupling_eV": 3.78, "spin_orbit_coupling_included": true, "bare_ionisation_energy_eV": 7.53, "bare_electron_affinity_eV": 3.44}, "fit": "2 cells of BiOF(001) on 1 of HfZrO₄(001), with [1-10] along [100], in 25.5 Å² and 84 atoms; the film is strained by −4.0% and −4.4% in the plane and +4.7% along its normal", "values": {"valence_offset_eV": -0.3, "conduction_offset_eV": -1.92, "work_of_separation_J_per_m2": 1.13, "shortest_distance_across_A": 2.24, "interface_dipole_eV": -1.52, "alignment": "staggered (type II), with the lower conduction edge in BiOF and the higher valence edge in HfZrO₄"}, "standard_errors": {}, "definitions": {"valence_offset_eV": "The film's valence edge less the substrate's.", "conduction_offset_eV": "The film's conduction edge less the substrate's.", "work_of_separation_J_per_m2": "The energy to part the interface into two relaxed slabs, with the film still strained.", "shortest_distance_across_A": "The shortest distance between an atom of the substrate and one of the film.", "interface_dipole_eV": "How far joining raises the film's levels against the substrate's, from where a common vacuum level puts them."}, "search": ["the learned potential PET-MAD, with D3's dispersion, relaxed 32 placings of 2 pairs of endings, and has a work of separation of 1.18 J/m² for this one", "HfZrO₄ ends, before relaxing and in one cell of its face, in O, O at 0.5 Å, Hf at 1.0 Å, Hf at 1.4 Å (the cut goes through a plane of O₂, and leaves it partly filled, with O)", "BiOF ends, before relaxing and in one cell of its face, in F, Bi at 0.8 Å, O₂ at 2.1 Å", "HfZrO₄'s indices are on its ordered cell's axes, and its (001) is the (100) face of its parent ferroelectric hafnia"], "other_endings": ["in the same DFT with HfZrO₄ ending in O, O at 0.5 Å, Zr at 1.1 Å, Zr at 1.4 Å (the cut goes through a plane of O₂, and leaves it partly filled, with O), which ranks 0.07 J/m² behind: valence offset −0.63 eV, conduction offset −2.24 eV, dipole −1.68 eV and work of separation 1.06 J/m², with a bare ionisation energy of 8.57 eV for HfZrO₄ and F–Zr nearest across (its joined cell's furthest atom, of F, moved 1.50 Å; less sure, for a rearranged joined cell and the start of a reaction or of mixing)"], "bonding": "shortest distance across 2.24 Å (F–Hf, the film's atom first); contacts within 1.17 times their covalent radii and 0.7 Å of both atoms' shortest: F–Hf 11.8 per nm² at 2.24–2.25 Å, Bi–O 3.9 per nm² at 2.49 Å", "structure": {"cell_A": [[5.039, 0.0, 0.0], [0.0, 5.06, 0.0], [0.0, 0.0, 53.76]], "symbols": "O O Zr Zr O O O O Hf Hf O O O O Zr Zr O O O O Hf Hf O O O O Zr Zr O O O O Hf Hf O O O O Zr Zr O O O O Hf Hf O O F Bi O O Bi F F Bi O O Bi F F Bi O O Bi F F Bi O O Bi F F Bi O O Bi F F Bi O O Bi F", "substrate_atoms": 48, "positions_from_the_learned_potential_A": [[5.01, 1.25, 7.31], [2.55, 3.94, 7.49], [3.82, 2.53, 8.27], [1.22, 0.05, 8.42], [2.29, 1.61, 9.12], [4.96, 3.79, 9.39], [4.92, 1.27, 9.92], [2.31, 4.19, 10.24], [1.2, 2.53, 10.85], [3.86, 0.02, 11.17], [2.83, 1.75, 11.74], [0.19, 3.79, 12.15], [0.18, 1.27, 12.47], [2.89, 4.36, 12.96], [3.86, 2.51, 13.49], [1.18, 5.04, 13.82], [2.14, 1.83, 14.35], [4.84, 3.78, 14.89], [4.83, 1.25, 15.06], [2.17, 4.34, 15.58], [1.16, 2.52, 16.11], [3.87, 5.05, 16.44], [2.86, 1.8, 16.96], [0.2, 3.78, 17.49], [0.19, 1.25, 17.66], [2.9, 4.36, 18.2], [3.86, 2.51, 18.73], [1.18, 5.04, 19.06], [2.14, 1.83, 19.59], [4.84, 3.78, 20.14], [4.83, 1.25, 20.31], [2.17, 4.34, 20.83], [1.16, 2.52, 21.35], [3.87, 5.05, 21.69], [2.86, 1.8, 22.21], [0.19, 3.78, 22.71], [0.18, 1.25, 22.94], [2.87, 4.33, 23.45], [3.85, 2.52, 24.0], [1.18, 5.05, 24.31], [2.17, 1.79, 24.86], [4.89, 3.8, 25.31], [4.84, 1.25, 25.65], [2.25, 4.26, 26.15], [1.17, 2.55, 26.63], [3.86, 0.02, 26.96], [2.69, 1.67, 27.55], [0.08, 3.74, 27.88], [3.48, 2.28, 46.45], [0.96, 2.28, 45.63], [4.73, 3.54, 44.27], [4.74, 1.01, 44.27], [3.47, 2.28, 42.92], [0.96, 2.27, 42.04], [3.48, 2.28, 40.01], [0.97, 2.28, 39.15], [4.74, 3.54, 37.79], [4.74, 1.01, 37.79], [3.48, 2.28, 36.43], [0.97, 2.28, 35.56], [3.43, 2.28, 33.57], [0.95, 2.26, 32.69], [4.73, 3.52, 31.33], [4.73, 1.01, 31.27], [3.46, 2.27, 29.94], [0.19, 1.29, 28.23], [0.96, 4.81, 46.45], [3.47, 4.81, 45.63], [2.21, 1.01, 44.27], [2.22, 3.54, 44.27], [0.95, 4.81, 42.92], [3.48, 4.8, 42.04], [0.97, 4.81, 40.01], [3.49, 4.81, 39.15], [2.22, 1.01, 37.79], [2.22, 3.54, 37.79], [0.96, 4.81, 36.43], [3.49, 4.81, 35.56], [1.0, 4.79, 33.55], [3.46, 4.81, 32.67], [2.2, 1.03, 31.34], [2.21, 3.52, 31.38], [0.94, 4.76, 29.98], [3.27, 4.78, 29.13]], "relaxed_positions_A": [[5.01, 1.25, 7.31], [2.55, 3.94, 7.49], [3.82, 2.53, 8.27], [1.22, 0.05, 8.42], [2.29, 1.61, 9.12], [4.96, 3.79, 9.39], [4.92, 1.27, 9.92], [2.31, 4.19, 10.24], [1.2, 2.53, 10.85], [3.86, 0.02, 11.17], [2.83, 1.75, 11.74], [0.19, 3.79, 12.15], [0.18, 1.27, 12.47], [2.89, 4.36, 12.96], [3.86, 2.51, 13.49], [1.18, 5.04, 13.82], [2.14, 1.83, 14.35], [4.84, 3.78, 14.89], [4.83, 1.25, 15.06], [2.17, 4.34, 15.58], [1.16, 2.52, 16.11], [3.87, 5.05, 16.44], [2.86, 1.8, 16.96], [0.2, 3.78, 17.49], [0.19, 1.25, 17.66], [2.9, 4.36, 18.2], [3.86, 2.51, 18.73], [1.18, 5.04, 19.06], [2.14, 1.83, 19.59], [4.84, 3.78, 20.14], [4.83, 1.25, 20.31], [2.17, 4.34, 20.83], [1.16, 2.52, 21.35], [3.87, 5.05, 21.69], [2.86, 1.8, 22.21], [0.2, 3.78, 22.72], [0.18, 1.25, 22.94], [2.88, 4.34, 23.46], [3.86, 2.52, 24.0], [1.19, 5.05, 24.31], [2.16, 1.8, 24.85], [4.89, 3.8, 25.31], [4.84, 1.24, 25.64], [2.24, 4.27, 26.15], [1.16, 2.54, 26.63], [3.86, 0.02, 26.97], [2.7, 1.68, 27.55], [0.09, 3.74, 27.89], [3.47, 2.28, 46.44], [0.95, 2.28, 45.62], [4.73, 3.54, 44.26], [4.73, 1.01, 44.27], [3.46, 2.28, 42.92], [0.95, 2.27, 42.03], [3.48, 2.28, 40.01], [0.96, 2.28, 39.14], [4.73, 3.54, 37.78], [4.73, 1.01, 37.78], [3.47, 2.28, 36.43], [0.96, 2.28, 35.56], [3.42, 2.29, 33.56], [0.96, 2.27, 32.69], [4.74, 3.53, 31.33], [4.73, 1.02, 31.28], [3.47, 2.27, 29.94], [0.19, 1.28, 28.22], [0.95, 4.81, 46.44], [3.47, 4.81, 45.62], [2.21, 1.01, 44.26], [2.21, 3.54, 44.27], [0.94, 4.81, 42.92], [3.47, 4.8, 42.03], [0.96, 4.81, 40.01], [3.48, 4.81, 39.14], [2.22, 1.01, 37.78], [2.22, 3.54, 37.78], [0.95, 4.81, 36.43], [3.48, 4.81, 35.56], [0.99, 4.8, 33.54], [3.47, 4.81, 32.67], [2.21, 1.03, 31.35], [2.21, 3.53, 31.37], [0.94, 4.77, 29.99], [3.29, 4.79, 29.13]], "largest_force_eV_per_A": 0.077}, "notes_on_the_results": {"warnings": ["HfZrO₄'s bare levels, and so the dipole, are those of its partly filled plane, and may be far from a real surface's. So may the line-up, where the crystals hardly bond.", "In the slab of BiOF, the elements' potentials have shifted from the bulk's by amounts that differ by 0.44 eV, and their mean places its edges.", "The joined cell has rearranged, moving an atom of F in BiOF by 1.5 Å, and another search could end elsewhere.", "The crystals have begun to react or mix, and the values include that. These atoms have lost at least half of their shortest bonds to their own crystal, and are bonded to the other: 1 F of BiOF (from Bi to Hf).", "The comparison with measurements had no search of the whole zone, and took every spin–orbit shift from r²SCAN, so it doesn't test how the edges of BiOF are found here."]}, "run_times": ["structure search with the learned potential PET-MAD and D3 (84 atoms): 203 s on 16 vCPUs (AMD EPYC).", "r²SCAN+rVV10 potentials and edges of a bulk crystal in our DFT code, 2 runs (6 to 12 atoms): 4 to 9 s each on 16 vCPUs (AMD EPYC).", "HSE06 band edges of a bulk crystal in our DFT code, 2 runs (6 to 12 atoms): 6 to 15 s each on 16 vCPUs (AMD EPYC, Intel Xeon).", "r²SCAN+rVV10 relaxation of a slab in our DFT code, 5 runs (36 to 84 atoms): 67 to 258 s each on 16 vCPUs (Intel Xeon).", "r²SCAN+rVV10 single point of a slab in our DFT code, 5 runs (36 to 84 atoms): 38 to 168 s each on 16 vCPUs (Intel Xeon).", "HSE06 band edges of HfZrO₄, at listed points and over the zone, in our DFT code (12 atoms): 19 s on 16 vCPUs (AMD EPYC).", "HSE06 band edges of BiOF, at listed points and over the zone, in our DFT code (6 atoms): 12 s on 16 vCPUs (AMD EPYC).", "HSE06 band edges of BiOF over the zone, without and with spin–orbit coupling, each started from r²SCAN, in our DFT code (6 atoms): 38 s on 16 vCPUs (Intel Xeon)."]}